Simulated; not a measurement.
{"series": "Ordered monolayers: R = 12,12,12-trifluorododecyl; bare NiAl(110); 2.89 molecules per nm²", "what_changes": "the head", "about": "These values are gathered from the members' own records, and the series may have further members that aren't given here. A pair of members is compared in the methods that have both. The methods disagree on it if two put it in opposite orders, each by more than any stated margin, and it's otherwise too close to tell if one is within that margin. Signs are counted likewise. A percentage is null where the mean size is within the margin. Agreement between methods doesn't show that they're right.", "quantities": [{"quantity": "the energy of the equation, per molecule, in eV", "methods_and_checks": ["Plane-wave PAW DFT in VASP 6.6.1, at 0 K with no vibrations. rev-vdW-DF2 relaxed the structures, and r²SCAN+rVV10, optB88-vdW and BEEF-vdW are single points on those. These calculations missed our marks against measured monolayers, as their changes of work function are off by 69 to 87%, mostly too negative, and their energies are unchecked. A second, harder search of 55 random layers found a packing over 0.1 eV lower for 3 of them, by up to 0.3 eV (16%). It moved their changes of work function, which depend strongly on the packing, by about 0.14 eV (12%) on average, and by up to 1.6 eV."], "members": [{"member": "R–COOH → RCOO* + ½ H₂", "rev-vdW-DF2": -2.46, "r²SCAN+rVV10": -2.47, "optB88-vdW": -3.01, "BEEF-vdW": -2.31}, {"member": "R–PO(OH)₂ → RPO₃H* + ½ H₂", "rev-vdW-DF2": -3.27, "r²SCAN+rVV10": -3.35, "optB88-vdW": -3.86, "BEEF-vdW": -2.91}, {"member": "R–SH → RS* + ½ H₂", "rev-vdW-DF2": -2.2, "r²SCAN+rVV10": -2.34, "optB88-vdW": -2.58, "BEEF-vdW": -1.63}], "agreement": {"margin": 0.1, "all methods": {"on_each_member's_sign": {"agree": 3, "disagree": 0}, "on_each_pair's_order": {"agree": 3, "disagree": 0}}, "r²SCAN+rVV10 against rev-vdW-DF2": {"on_each_member's_sign": {"agree": 3, "disagree": 0}, "on_each_pair's_order": {"agree": 3, "disagree": 0}, "mean_difference": -0.0767, "mean_absolute_difference_as_percent_of_the_mean_size": 2.9, "mean_absolute_difference_in_changes_between_members_as_percent_of_their_mean_size": 12.1}, "optB88-vdW against rev-vdW-DF2": {"on_each_member's_sign": {"agree": 3, "disagree": 0}, "on_each_pair's_order": {"agree": 3, "disagree": 0}, "mean_difference": -0.507, "mean_absolute_difference_as_percent_of_the_mean_size": 19.2, "mean_absolute_difference_in_changes_between_members_as_percent_of_their_mean_size": 19.6}, "BEEF-vdW against rev-vdW-DF2": {"on_each_member's_sign": {"agree": 3, "disagree": 0}, "on_each_pair's_order": {"agree": 3, "disagree": 0}, "mean_difference": 0.36, "mean_absolute_difference_as_percent_of_the_mean_size": 13.6, "mean_absolute_difference_in_changes_between_members_as_percent_of_their_mean_size": 39.3}}}, {"quantity": "the change of work function, in eV", "methods_and_checks": ["Plane-wave PAW DFT in VASP 6.6.1, at 0 K with no vibrations. rev-vdW-DF2 relaxed the structures, and r²SCAN+rVV10, optB88-vdW and BEEF-vdW are single points on those. These calculations missed our marks against measured monolayers, as their changes of work function are off by 69 to 87%, mostly too negative, and their energies are unchecked. A second, harder search of 55 random layers found a packing over 0.1 eV lower for 3 of them, by up to 0.3 eV (16%). It moved their changes of work function, which depend strongly on the packing, by about 0.14 eV (12%) on average, and by up to 1.6 eV."], "members": [{"member": "R–COOH → RCOO* + ½ H₂", "rev-vdW-DF2": -1.08, "r²SCAN+rVV10": -1.19, "optB88-vdW": -1.06, "BEEF-vdW": -1.02}, {"member": "R–PO(OH)₂ → RPO₃H* + ½ H₂", "rev-vdW-DF2": -1.14, "r²SCAN+rVV10": -1.22, "optB88-vdW": -1.15, "BEEF-vdW": -1.09}, {"member": "R–SH → RS* + ½ H₂", "rev-vdW-DF2": -0.2, "r²SCAN+rVV10": -0.28, "optB88-vdW": -0.19, "BEEF-vdW": -0.12}], "agreement": {"margin": 0.3, "all methods": {"on_each_member's_sign": {"agree": 2, "disagree": 0, "too_close_to_tell": 1}, "on_each_pair's_order": {"agree": 2, "disagree": 0, "too_close_to_tell": 1}}, "r²SCAN+rVV10 against rev-vdW-DF2": {"on_each_member's_sign": {"agree": 2, "disagree": 0, "too_close_to_tell": 1}, "on_each_pair's_order": {"agree": 2, "disagree": 0, "too_close_to_tell": 1}, "mean_difference": -0.09, "mean_absolute_difference_as_percent_of_the_mean_size": 11.2, "mean_absolute_difference_in_changes_between_members_as_percent_of_their_mean_size": 3.2}, "optB88-vdW against rev-vdW-DF2": {"on_each_member's_sign": {"agree": 2, "disagree": 0, "too_close_to_tell": 1}, "on_each_pair's_order": {"agree": 2, "disagree": 0, "too_close_to_tell": 1}, "mean_difference": 0.00667, "mean_absolute_difference_as_percent_of_the_mean_size": 1.7, "mean_absolute_difference_in_changes_between_members_as_percent_of_their_mean_size": 3.2}, "BEEF-vdW against rev-vdW-DF2": {"on_each_member's_sign": {"agree": 2, "disagree": 0, "too_close_to_tell": 1}, "on_each_pair's_order": {"agree": 2, "disagree": 0, "too_close_to_tell": 1}, "mean_difference": 0.0633, "mean_absolute_difference_as_percent_of_the_mean_size": 7.9, "mean_absolute_difference_in_changes_between_members_as_percent_of_their_mean_size": 3.2}}}]}